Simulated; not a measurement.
{"material": "Fm-3m NdS(100) on I-42d AgGaS₂(101)", "family": "metals on semiconductors and insulators", "design": {"substrate": "AgGaS2", "film": "NdS", "fit": 1}, "method": "One abrupt interface between two stoichiometric slabs in vacuum, at 0 K, with the film strained to the substrate. Indices are on the axes of each space group's standard setting. Each crystal was relaxed beforehand in r²SCAN+rVV10 in VASP. The learned potential PET-MAD ranked its faces and endings, and with D3 chose the arrangement, and but for magnetic metals and some other magnets set the film's thinning and inner displacements and each slab's far face, which DFT holds as they are. r²SCAN+rVV10 in our DFT code (PAW, 480 eV, dipole correction) relaxed up to 6 Å on each side of the interface, and the same atoms of each slab alone, for up to three pairs of endings. The values are those of the pair with the highest work of separation less the cost of its two cuts, which is the potential's less what the bare slabs gain in DFT. Band edges are those of the unstrained bulk crystals in HSE06, plus any spin–orbit shift from r²SCAN in VASP, lined up by the atoms' potentials in each slab's middle, and followed to the interface along any field there.", "check_against_measurements": {"summary": "The barriers were compared with published measurements on 249 pairs, whatever face was measured and with a pair's two barriers related by its measured gap, and were 0.45 eV off for electrons and 0.53 for holes (root mean square), with the largest misses on wide gaps. Their differences between two substrates under one metal beat predicting none, though for electrons only narrowly without the gaps of over 5 eV, but those between two metals on one substrate didn't: they were 0.44 eV off against 0.38, though 70% of those measured at 0.2 eV or more had the right sign. The works were compared with those of 62 pairs, mostly from liquid drops on ceramics or glass and then raised by 28% (the median by which the solid metals' calculated surface energies exceed their liquids' measured surface tensions), and were 0.76 J/m² too high on average, most of all on nitrides, SiC and diamond, and their differences were worse than predicting none (1.04 against 0.54 J/m²). The dipole is unchecked. Where two metals' barriers were calculated to differ by 0.65 eV or more, the measured difference was typically a third of that, so a ranking of metals is the calculation's, and may not hold in real contacts. The 25 electron barriers that were calculated at 0.6 eV or less, with 1.5 eV or more for holes, were 0.5 eV too low on average. About a fifth of the library was added after this comparison: most of its magnets, ordered alloys and semimetals, every crystal of over 24 atoms, and those with Pr, Nd or a noble gas. Eleven electron barriers with those metals, seven of them Cr's, were then 0.77 eV off, or 0.43 without Cr on BN, which was 2.2 eV too low. Three more were stopped unfinished.", "properties": {"electron barrier": {"bar": "missed, with an error in a change of substrate of 0.63 eV, against a bar of 0.40 and 1.31 for predicting no change", "least_change_taken_as_resolved": "0.65 eV"}, "hole barrier": {"bar": "missed, with an error in a change of substrate of 0.80 eV, against a bar of 0.40 and 1.71 for predicting no change", "least_change_taken_as_resolved": "0.8 eV"}}, "failed": {"a barrier's change between two metals on one substrate": "an error of 0.44 eV, against a bar of 0.40 and 0.38 for predicting no change", "work of separation": "an error in a change of 1.04 J/m², against a bar of 0.45 and 0.54 for predicting no change"}}, "warnings": ["The 4f electrons of Nd are held in the core, as for a trivalent atom, by pslibrary's PAW files with an added f projector that was set by agreement with VASP.", "Nothing tests how far the two crystals would react in time, or whether this interface could be grown. Other faces, endings or oxygen contents can give very different values."], "caution": "Some of these results are doubtful; see the notes after them.", "substrate": {"formula": "AgGaS2", "space_group": "I-42d", "lattice_lengths_A": [5.735, 5.735, 10.313], "face": "(101)", "cells_in_the_ending": 1, "outer_planes_before_relaxing": "S, Ga at 0.4 Å, S at 1.1 Å, Ga at 1.7 Å", "on_the_relaxed_bare_face": "each element's outermost atom lies at a depth of 0.0 Å for S, 1.0 Å for Ga and 2.8 Å for Ag", "hse06_gap_eV": 2.27, "r2scan_rvv10_gap_without_spin_orbit_coupling_eV": 1.56, "spin_orbit_coupling_included": true, "bare_ionisation_energy_eV": 6.58, "bare_electron_affinity_eV": 4.31}, "film": {"formula": "NdS", "space_group": "Fm-3m", "lattice_lengths_A": [5.735, 5.735, 5.735], "face": "(100)", "cells_in_the_ending": 1, "outer_planes_before_relaxing": "NdS, NdS at 2.9 Å", "on_the_relaxed_bare_face": "each element's outermost atom lies at a depth of 0.0 Å for S and 0.3 Å for Nd", "note": "The lattice lengths are the unstrained crystal's, and the bare levels the strained film's.", "bare_work_function_eV": 2.39}, "fit": "4 cells of NdS(100) on 2 of AgGaS₂(101), with [001] along [010], in 67.7 Å² and 120 atoms; the film is strained by +2.9% and +0.0% in the plane and −0.2% along its normal", "values": {"electron_barrier_eV": 0.79, "hole_barrier_eV": 1.48, "work_of_separation_J_per_m2": 1.24, "shortest_distance_across_A": 2.85, "interface_dipole_eV": -2.7}, "standard_errors": {}, "definitions": {"electron_barrier_eV": "The substrate's conduction edge less the Fermi level.", "hole_barrier_eV": "The Fermi level less the substrate's valence edge.", "work_of_separation_J_per_m2": "The energy to part the interface into two relaxed slabs, with the film still strained.", "shortest_distance_across_A": "The shortest distance between an atom of the substrate and one of the film.", "interface_dipole_eV": "How far joining raises the film's levels against the substrate's, from where a common vacuum level puts them."}, "search": ["the learned potential PET-MAD, with D3's dispersion, relaxed 32 placings of 2 pairs of endings, and has a work of separation of 1.41 J/m² for this one", "AgGaS₂ ends, before relaxing and in one cell of its face, in S, Ga at 0.4 Å, S at 1.1 Å, Ga at 1.7 Å", "NdS ends, before relaxing and in one cell of its face, in NdS, NdS at 2.9 Å", "the potential has no spin, and was given La in place of Nd"], "other_endings": ["in the same DFT with AgGaS₂ ending in Ag, S at 0.6 Å, Ag at 1.3 Å, S at 2.1 Å, which ranks 0.28 J/m² behind: electron barrier 0.65 eV, hole barrier 1.62 eV, dipole −2.21 eV and work of separation 0.95 J/m², with a bare ionisation energy of 6.22 eV for AgGaS₂ and S–Ag nearest across (its joined cell's furthest atom, of Ag, moved 2.04 Å; less sure, for a rearranged joined cell)"], "bonding": "shortest distance across 2.85 Å (Nd–S, the film's atom first); contacts within 1.17 times their covalent radii and 0.7 Å of both atoms' shortest: Nd–S 8.9 per nm² at 2.85–3.03 Å, Nd–Ga 4.4 per nm² at 2.99–3.29 Å", "structure": {"cell_A": [[5.735, 0.0, 0.0], [0.0, 11.8, 0.0], [0.0, 0.0, 51.84]], "symbols": "Ag S Ag S Ga S Ga S Ag S Ag S Ga S Ga S Ag S Ag S Ga S Ga S Ag S Ag S Ga S Ga S Ag S Ag S Ga S Ga S Ag S Ag S Ga S Ga S Ag S Ag S Ga S Ga S Ag S Ag S Ga S Ga S Ag S Ag S Ga S Ga S Ag S Ag S Ga S Ga S Nd S Nd S Nd S Nd S Nd S Nd S Nd S Nd S Nd S Nd S Nd S Nd S Nd S Nd S Nd S Nd S Nd S Nd S Nd S Nd S", "substrate_atoms": 80, "positions_from_the_learned_potential_A": [[2.69, 4.28, 7.23], [0.87, 5.69, 6.77], [5.45, 1.11, 8.01], [4.42, 3.37, 8.54], [0.08, 5.21, 8.81], [1.68, 1.09, 9.53], [2.86, 2.94, 10.19], [1.43, 4.65, 10.6], [0.02, 0.66, 11.41], [4.08, 2.48, 12.05], [5.73, 4.3, 12.68], [1.43, 0.33, 13.49], [2.87, 2.05, 13.93], [1.65, 3.87, 14.56], [2.87, 5.69, 15.18], [4.3, 1.51, 15.62], [5.73, 3.44, 16.44], [4.08, 5.26, 17.06], [2.87, 1.19, 17.69], [1.43, 3.12, 18.51], [2.87, 4.83, 18.94], [4.52, 0.76, 19.57], [5.73, 2.58, 20.2], [4.3, 4.3, 20.63], [2.87, 0.33, 21.45], [1.22, 2.15, 22.08], [2.87, 3.97, 22.7], [4.3, 0.0, 23.52], [5.73, 1.72, 23.95], [4.52, 3.54, 24.58], [5.73, 5.37, 25.21], [1.4, 1.16, 25.66], [2.72, 3.18, 26.31], [1.24, 5.03, 27.11], [0.11, 0.86, 27.82], [4.29, 2.79, 28.3], [0.04, 4.39, 28.93], [1.59, 0.31, 29.74], [3.47, 1.87, 30.24], [1.6, 3.98, 30.57], [5.55, 10.18, 7.23], [3.74, 11.59, 6.77], [2.59, 7.01, 8.01], [1.55, 9.27, 8.54], [2.95, 11.11, 8.81], [4.55, 6.99, 9.53], [5.73, 8.84, 10.19], [4.29, 10.55, 10.6], [2.89, 6.56, 11.41], [1.22, 8.38, 12.05], [2.87, 10.2, 12.68], [4.3, 6.23, 13.49], [5.73, 7.95, 13.93], [4.52, 9.77, 14.56], [5.73, 11.59, 15.18], [1.43, 7.41, 15.62], [2.87, 9.34, 16.44], [1.22, 11.16, 17.06], [5.73, 7.09, 17.69], [4.3, 9.02, 18.51], [5.73, 10.73, 18.94], [1.65, 6.66, 19.57], [2.87, 8.48, 20.2], [1.43, 10.2, 20.63], [5.73, 6.23, 21.45], [4.08, 8.05, 22.08], [5.73, 9.87, 22.7], [1.43, 5.9, 23.52], [2.87, 7.62, 23.95], [1.65, 9.44, 24.58], [2.87, 11.27, 25.21], [4.25, 7.03, 25.68], [5.56, 9.07, 26.31], [4.08, 10.93, 27.11], [3.08, 6.73, 27.95], [1.44, 8.64, 28.26], [2.79, 10.34, 28.88], [4.7, 6.22, 29.83], [0.69, 7.97, 30.31], [4.3, 9.7, 30.51], [2.75, 2.83, 44.81], [5.62, 2.83, 45.07], [5.62, 2.83, 42.02], [2.75, 2.83, 42.0], [2.75, 2.83, 39.07], [5.62, 2.83, 39.07], [5.6, 2.82, 36.16], [5.59, 11.68, 36.08], [2.68, 2.86, 32.98], [5.54, 2.76, 33.3], [2.75, 8.73, 44.81], [5.62, 8.73, 45.07], [5.62, 8.73, 42.02], [2.75, 8.73, 42.0], [2.75, 8.73, 39.07], [5.62, 8.73, 39.07], [5.62, 8.74, 36.16], [5.64, 5.78, 36.03], [2.76, 8.73, 32.78], [5.62, 8.8, 33.35], [5.62, 5.78, 44.81], [2.75, 5.78, 45.07], [2.75, 5.78, 42.02], [5.62, 5.78, 42.0], [5.62, 5.78, 39.07], [2.75, 5.78, 39.07], [2.77, 5.79, 36.15], [2.73, 2.83, 36.04], [0.04, 5.74, 32.45], [2.88, 5.83, 33.27], [5.62, 11.68, 44.81], [2.75, 11.68, 45.07], [2.75, 11.68, 42.02], [5.62, 11.68, 42.0], [5.62, 11.68, 39.07], [2.75, 11.68, 39.07], [2.73, 11.67, 36.12], [2.75, 8.73, 36.0], [5.54, 11.7, 32.19], [2.65, 11.67, 33.23]], "relaxed_positions_A": [[2.69, 4.28, 7.23], [0.87, 5.69, 6.77], [5.45, 1.11, 8.01], [4.42, 3.37, 8.54], [0.08, 5.21, 8.81], [1.68, 1.09, 9.53], [2.86, 2.94, 10.19], [1.43, 4.65, 10.6], [0.02, 0.66, 11.41], [4.08, 2.48, 12.05], [5.73, 4.3, 12.68], [1.43, 0.33, 13.49], [2.87, 2.05, 13.93], [1.65, 3.87, 14.56], [2.87, 5.69, 15.18], [4.3, 1.51, 15.62], [5.73, 3.44, 16.44], [4.08, 5.26, 17.06], [2.87, 1.19, 17.69], [1.43, 3.12, 18.51], [2.87, 4.83, 18.94], [4.52, 0.76, 19.57], [5.73, 2.58, 20.2], [4.3, 4.3, 20.63], [2.87, 0.33, 21.45], [1.22, 2.15, 22.08], [2.87, 3.97, 22.7], [4.3, 0.0, 23.52], [5.73, 1.72, 23.95], [4.52, 3.54, 24.58], [5.73, 5.37, 25.21], [1.43, 1.18, 25.64], [2.74, 3.2, 26.37], [1.23, 5.05, 27.12], [0.14, 0.87, 27.78], [4.31, 2.78, 28.35], [0.06, 4.39, 28.96], [1.53, 0.3, 29.76], [3.32, 1.92, 30.26], [1.64, 3.99, 30.58], [5.55, 10.18, 7.23], [3.74, 11.59, 6.77], [2.59, 7.01, 8.01], [1.55, 9.27, 8.54], [2.95, 11.11, 8.81], [4.55, 6.99, 9.53], [5.73, 8.84, 10.19], [4.29, 10.55, 10.6], [2.89, 6.56, 11.41], [1.22, 8.38, 12.05], [2.87, 10.2, 12.68], [4.3, 6.23, 13.49], [5.73, 7.95, 13.93], [4.52, 9.77, 14.56], [5.73, 11.59, 15.18], [1.43, 7.41, 15.62], [2.87, 9.34, 16.44], [1.22, 11.16, 17.06], [5.73, 7.09, 17.69], [4.3, 9.02, 18.51], [5.73, 10.73, 18.94], [1.65, 6.66, 19.57], [2.87, 8.48, 20.2], [1.43, 10.2, 20.63], [5.73, 6.23, 21.45], [4.08, 8.05, 22.08], [5.73, 9.87, 22.7], [1.43, 5.9, 23.52], [2.87, 7.62, 23.95], [1.65, 9.44, 24.58], [2.87, 11.27, 25.21], [4.25, 7.04, 25.68], [5.55, 9.08, 26.36], [4.06, 10.96, 27.12], [3.11, 6.72, 27.98], [1.46, 8.64, 28.26], [2.78, 10.35, 28.91], [4.74, 6.23, 29.88], [0.72, 7.97, 30.32], [4.27, 9.7, 30.53], [2.75, 2.82, 44.61], [5.62, 2.82, 44.87], [5.62, 2.82, 41.82], [2.75, 2.82, 41.8], [2.75, 2.82, 38.87], [5.62, 2.82, 38.87], [5.6, 2.82, 36.03], [5.58, 11.67, 35.96], [2.7, 2.83, 33.04], [5.56, 2.73, 33.23], [2.75, 8.72, 44.61], [5.62, 8.72, 44.87], [5.62, 8.72, 41.82], [2.75, 8.72, 41.8], [2.75, 8.72, 38.87], [5.62, 8.72, 38.87], [5.63, 8.72, 36.05], [5.66, 5.77, 35.9], [2.76, 8.71, 32.79], [5.62, 8.81, 33.3], [5.62, 5.77, 44.61], [2.75, 5.77, 44.87], [2.75, 5.77, 41.82], [5.62, 5.77, 41.8], [5.62, 5.77, 38.87], [2.75, 5.77, 38.87], [2.79, 5.77, 36.02], [2.74, 2.82, 35.96], [0.08, 5.66, 32.46], [2.91, 5.82, 33.2], [5.62, 11.67, 44.61], [2.75, 11.67, 44.87], [2.75, 11.67, 41.82], [5.62, 11.67, 41.8], [5.62, 11.67, 38.87], [2.75, 11.67, 38.87], [2.72, 11.67, 36.0], [2.75, 8.72, 35.91], [5.51, 11.68, 32.2], [2.62, 11.65, 33.18]], "largest_force_eV_per_A": 0.047}, "notes_on_the_results": {"known_limit": "Against measurements of liquid metals on crystals with a gap, this method's works of separation did worse than predicting no change. They are those of ideal, clean faces, and can be many times the measured ones, above all on diamond, SiC and nitrides. Our DFT code often warns that a k-mesh, which is shifted off Γ, lacks the crystal's symmetry. For 107 bulk crystals with that warning, the HSE06 gaps were within 0.1 eV of VASP's. Its effect on the slabs is untested. "}, "run_times": ["structure search with the learned potential PET-MAD and D3 (120 atoms): 152 s on 16 vCPUs (Intel Xeon).", "r²SCAN+rVV10 potentials and edges of a bulk crystal in our DFT code (8 atoms): 6 s on 16 vCPUs (AMD EPYC).", "HSE06 band edges of a bulk crystal in our DFT code (8 atoms): 11 s on 16 vCPUs (AMD EPYC).", "r²SCAN+rVV10 relaxation of a slab in our DFT code, 5 runs (40 to 120 atoms): 48 to 572 s each on 16 vCPUs (AMD EPYC, Intel Xeon).", "r²SCAN+rVV10 single point of a slab in our DFT code, 2 runs (120 atoms): 234 to 308 s each on 60 vCPUs (Intel Xeon).", "r²SCAN+rVV10 single point of a slab in our DFT code, 3 runs (40 to 80 atoms): 28 to 127 s each on 16 vCPUs (AMD EPYC, Intel Xeon)."]}